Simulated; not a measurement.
{"series": "Al clusters on hydroxylated α-Al₂O₃(0001), with 15.3 bridging OH per nm²", "what_changes": "the number of atoms", "about": "These values are gathered from the members' own records, and the series may have further members that aren't given here. A pair of members is compared in the methods that have both. The methods disagree on it if two put it in opposite orders, each by more than any stated margin, and it's otherwise too close to tell if one is within that margin. Signs are counted likewise. A percentage is null where the mean size is within the margin. Agreement between methods doesn't show that they're right.", "quantities": [{"quantity": "heaped less flat, for the whole cluster (positive if flat is lower), in eV", "methods_and_checks": ["Slab DFT in our DFT code, on the lowest flat and heaped clusters that a search with learned potentials and DFT found. Each semilocal method relaxed those, and any hybrid's or VASP's values are single points. A positive binding is a gain. One that breaks or much stretches a bond of the slab counts as reacted, and is used only where no other was found, or where most clusters react. A cluster is heaped if an atom sits on top of others, or stands over 1.2 Å above one and clearly further from the slab, so an upright one counts. Any other is called flat, and can be tilted, puckered or even three-dimensional. Either may be a saddle. This method missed our own marks against measurements. In r²SCAN+rVV10, dimers' binding on metals had a median error of 47% (0.09 eV; always guessing the measured median gives 34%), too strong in 6 of 14, with the right sign in 10 of 11 changes over 0.1 eV. Lone atoms' binding, nearly all on metals, had a median error of 26% (0.53 eV; always guessing the measured median gives 15%), too strong in 21 of 26, with the right sign in 48 of 62 changes over 0.1 eV. Whether the flat cluster of six is the lower gave the observed wetting in 50 of 59 pairs, and wrongly said 'wets' in 9 and 'does not wet' in 0, while guessing that metals alone are wetted gets 50. No nitride, silica or passivated face was among these. The search can miss a form's lowest cluster, and the slab, its mesh or a sheet's cell can be too small. A search of twice the effort from another seed, on 25 random pairs whose surface mostly stays intact, ended over 0.1 eV lower for 8 of 129 structures and as much higher for 1 (by at most 1.2 eV, or 11% of that one's binding against free atoms). It found 6 forms that the first hadn't, and missed 3. With a denser mesh (and a metal one layer thicker) or a wider sheet, the binding per atom of 12 clusters of four against free atoms moved by at most 0.09 eV (2%). Heaped less flat moved by at most 0.11 eV (10% of its mean size), but for one case whose new search missed the lowest heap, by 2.0 eV."], "members": [{"member": "2 atoms", "note": "In PBEsol its lone adatom is another, from a wider search. Its own record lists doubts.", "r²SCAN+rVV10": -0.06, "PBEsol": 0.09, "rev-vdW-DF2": 0.01, "HSE06+D3(BJ)": 0.0}, {"member": "3 atoms", "note": "A reacted structure lies 2.0 eV lower in r²SCAN+rVV10. In PBEsol its lone adatom is another, from a wider search. Its own record lists doubts.", "r²SCAN+rVV10": -1.13, "PBEsol": -0.99, "rev-vdW-DF2": -0.83}, {"member": "4 atoms", "note": "Its flat form's atoms differ in height by 1.2 Å, so that form isn't a level layer. In PBEsol its lone adatom is another, from a wider search. Its own record lists doubts.", "r²SCAN+rVV10": -0.97, "HSE06+D3(BJ)": -0.91}, {"member": "5 atoms", "note": "A reacted structure lies 1.0 eV lower in r²SCAN+rVV10. In PBEsol its lone adatom is another, from a wider search. Its own record lists doubts.", "r²SCAN+rVV10": -1.29, "PBEsol": -1.05, "rev-vdW-DF2": -1.04}, {"member": "6 atoms", "note": "Its flat form's atoms differ in height by 1.1 Å, so that form isn't a level layer. A reacted structure lies 1.2 eV lower in r²SCAN+rVV10. In PBEsol its lone adatom is another, from a wider search. Its own record lists doubts.", "r²SCAN+rVV10": -1.58, "PBEsol": -1.53, "rev-vdW-DF2": -1.32, "HSE06+D3(BJ)": -1.61}], "agreement": {"margin": 0.05, "all methods": {"on_each_member's_sign": {"agree": 4, "disagree": 1}, "on_each_pair's_order": {"agree": 8, "disagree": 0}}, "PBEsol against r²SCAN+rVV10": {"on_each_member's_sign": {"agree": 3, "disagree": 1}, "on_each_pair's_order": {"agree": 6, "disagree": 0}, "mean_difference": 0.145, "mean_absolute_difference_as_percent_of_the_mean_size": 14.3, "mean_absolute_difference_in_changes_between_members_as_percent_of_their_mean_size": 12.3}, "rev-vdW-DF2 against r²SCAN+rVV10": {"on_each_member's_sign": {"agree": 3, "disagree": 0, "too_close_to_tell": 1}, "on_each_pair's_order": {"agree": 6, "disagree": 0}, "mean_difference": 0.22, "mean_absolute_difference_as_percent_of_the_mean_size": 21.7, "mean_absolute_difference_in_changes_between_members_as_percent_of_their_mean_size": 14.8}, "HSE06+D3(BJ) against r²SCAN+rVV10": {"on_each_member's_sign": {"agree": 2, "disagree": 0, "too_close_to_tell": 1}, "on_each_pair's_order": {"agree": 3, "disagree": 0}, "mean_difference": 0.03, "mean_absolute_difference_as_percent_of_the_mean_size": 5.7, "mean_absolute_difference_in_changes_between_members_as_percent_of_their_mean_size": 5.9}}}, {"quantity": "binding of the last atom, against a lone adatom, in eV", "methods_and_checks": ["Slab DFT in our DFT code, on the lowest flat and heaped clusters that a search with learned potentials and DFT found. Each semilocal method relaxed those, and any hybrid's or VASP's values are single points. A positive binding is a gain. One that breaks or much stretches a bond of the slab counts as reacted, and is used only where no other was found, or where most clusters react. A cluster is heaped if an atom sits on top of others, or stands over 1.2 Å above one and clearly further from the slab, so an upright one counts. Any other is called flat, and can be tilted, puckered or even three-dimensional. Either may be a saddle. This method missed our own marks against measurements. In r²SCAN+rVV10, dimers' binding on metals had a median error of 47% (0.09 eV; always guessing the measured median gives 34%), too strong in 6 of 14, with the right sign in 10 of 11 changes over 0.1 eV. Lone atoms' binding, nearly all on metals, had a median error of 26% (0.53 eV; always guessing the measured median gives 15%), too strong in 21 of 26, with the right sign in 48 of 62 changes over 0.1 eV. Whether the flat cluster of six is the lower gave the observed wetting in 50 of 59 pairs, and wrongly said 'wets' in 9 and 'does not wet' in 0, while guessing that metals alone are wetted gets 50. No nitride, silica or passivated face was among these. The search can miss a form's lowest cluster, and the slab, its mesh or a sheet's cell can be too small. A search of twice the effort from another seed, on 25 random pairs whose surface mostly stays intact, ended over 0.1 eV lower for 8 of 129 structures and as much higher for 1 (by at most 1.2 eV, or 11% of that one's binding against free atoms). It found 6 forms that the first hadn't, and missed 3. With a denser mesh (and a metal one layer thicker) or a wider sheet, the binding per atom of 12 clusters of four against free atoms moved by at most 0.09 eV (2%). Heaped less flat moved by at most 0.11 eV (10% of its mean size), but for one case whose new search missed the lowest heap, by 2.0 eV."], "members": [{"member": "2 atoms", "note": "In PBEsol its lone adatom is another, from a wider search. Its own record lists doubts.", "r²SCAN+rVV10": 0.59, "PBEsol": 0.5, "rev-vdW-DF2": 0.47, "HSE06+D3(BJ)": 0.41}, {"member": "3 atoms", "note": "A reacted structure lies 2.0 eV lower in r²SCAN+rVV10. In PBEsol its lone adatom is another, from a wider search. Its own record lists doubts.", "r²SCAN+rVV10": 2.02, "PBEsol": 2.04, "rev-vdW-DF2": 1.76}, {"member": "4 atoms", "note": "Its flat form's atoms differ in height by 1.2 Å, so that form isn't a level layer. In PBEsol its lone adatom is another, from a wider search. Its own record lists doubts.", "r²SCAN+rVV10": 1.33, "PBEsol": 1.27, "rev-vdW-DF2": 1.14}, {"member": "5 atoms", "note": "A reacted structure lies 1.0 eV lower in r²SCAN+rVV10. In PBEsol its lone adatom is another, from a wider search. Its own record lists doubts.", "r²SCAN+rVV10": 1.98, "PBEsol": 1.98, "rev-vdW-DF2": 1.87}, {"member": "6 atoms", "note": "Its flat form's atoms differ in height by 1.1 Å, so that form isn't a level layer. A reacted structure lies 1.2 eV lower in r²SCAN+rVV10. In PBEsol its lone adatom is another, from a wider search. Its own record lists doubts.", "r²SCAN+rVV10": 1.84, "PBEsol": 1.9, "rev-vdW-DF2": 1.62}], "agreement": {"margin": 0.05, "all methods": {"on_each_member's_sign": {"agree": 5, "disagree": 0}, "on_each_pair's_order": {"agree": 9, "disagree": 1}}, "PBEsol against r²SCAN+rVV10": {"on_each_member's_sign": {"agree": 5, "disagree": 0}, "on_each_pair's_order": {"agree": 9, "disagree": 0, "too_close_to_tell": 1}, "mean_difference": -0.014, "mean_absolute_difference_as_percent_of_the_mean_size": 3.0, "mean_absolute_difference_in_changes_between_members_as_percent_of_their_mean_size": 10.8}, "rev-vdW-DF2 against r²SCAN+rVV10": {"on_each_member's_sign": {"agree": 5, "disagree": 0}, "on_each_pair's_order": {"agree": 9, "disagree": 0, "too_close_to_tell": 1}, "mean_difference": -0.18, "mean_absolute_difference_as_percent_of_the_mean_size": 11.6, "mean_absolute_difference_in_changes_between_members_as_percent_of_their_mean_size": 11.4}}}, {"quantity": "energy per atom over the bulk metal, in eV", "methods_and_checks": ["Slab DFT in our DFT code, on the lowest flat and heaped clusters that a search with learned potentials and DFT found. Each semilocal method relaxed those, and any hybrid's or VASP's values are single points. A positive binding is a gain. One that breaks or much stretches a bond of the slab counts as reacted, and is used only where no other was found, or where most clusters react. A cluster is heaped if an atom sits on top of others, or stands over 1.2 Å above one and clearly further from the slab, so an upright one counts. Any other is called flat, and can be tilted, puckered or even three-dimensional. Either may be a saddle. This method missed our own marks against measurements. In r²SCAN+rVV10, dimers' binding on metals had a median error of 47% (0.09 eV; always guessing the measured median gives 34%), too strong in 6 of 14, with the right sign in 10 of 11 changes over 0.1 eV. Lone atoms' binding, nearly all on metals, had a median error of 26% (0.53 eV; always guessing the measured median gives 15%), too strong in 21 of 26, with the right sign in 48 of 62 changes over 0.1 eV. Whether the flat cluster of six is the lower gave the observed wetting in 50 of 59 pairs, and wrongly said 'wets' in 9 and 'does not wet' in 0, while guessing that metals alone are wetted gets 50. No nitride, silica or passivated face was among these. The search can miss a form's lowest cluster, and the slab, its mesh or a sheet's cell can be too small. A search of twice the effort from another seed, on 25 random pairs whose surface mostly stays intact, ended over 0.1 eV lower for 8 of 129 structures and as much higher for 1 (by at most 1.2 eV, or 11% of that one's binding against free atoms). It found 6 forms that the first hadn't, and missed 3. With a denser mesh (and a metal one layer thicker) or a wider sheet, the binding per atom of 12 clusters of four against free atoms moved by at most 0.09 eV (2%). Heaped less flat moved by at most 0.11 eV (10% of its mean size), but for one case whose new search missed the lowest heap, by 2.0 eV."], "members": [{"member": "2 atoms", "note": "In PBEsol its lone adatom is another, from a wider search. Its own record lists doubts.", "r²SCAN+rVV10": 2.12, "PBEsol": 2.17, "rev-vdW-DF2": 1.89}, {"member": "3 atoms", "note": "A reacted structure lies 2.0 eV lower in r²SCAN+rVV10. In PBEsol its lone adatom is another, from a wider search. Its own record lists doubts.", "r²SCAN+rVV10": 1.55, "PBEsol": 1.58, "rev-vdW-DF2": 1.38}, {"member": "4 atoms", "note": "Its flat form's atoms differ in height by 1.2 Å, so that form isn't a level layer. In PBEsol its lone adatom is another, from a wider search. Its own record lists doubts.", "r²SCAN+rVV10": 1.43, "PBEsol": 1.47, "rev-vdW-DF2": 1.28}, {"member": "5 atoms", "note": "A reacted structure lies 1.0 eV lower in r²SCAN+rVV10. In PBEsol its lone adatom is another, from a wider search. Its own record lists doubts.", "r²SCAN+rVV10": 1.24, "PBEsol": 1.27, "rev-vdW-DF2": 1.07}, {"member": "6 atoms", "note": "Its flat form's atoms differ in height by 1.1 Å, so that form isn't a level layer. A reacted structure lies 1.2 eV lower in r²SCAN+rVV10. In PBEsol its lone adatom is another, from a wider search. Its own record lists doubts.", "r²SCAN+rVV10": 1.13, "PBEsol": 1.14, "rev-vdW-DF2": 0.97}], "agreement": {"margin": 0.04, "all methods": {"on_each_member's_sign": {"agree": 5, "disagree": 0}, "on_each_pair's_order": {"agree": 10, "disagree": 0}}, "PBEsol against r²SCAN+rVV10": {"on_each_member's_sign": {"agree": 5, "disagree": 0}, "on_each_pair's_order": {"agree": 10, "disagree": 0}, "mean_difference": 0.032, "mean_absolute_difference_as_percent_of_the_mean_size": 2.1, "mean_absolute_difference_in_changes_between_members_as_percent_of_their_mean_size": 3.9}, "rev-vdW-DF2 against r²SCAN+rVV10": {"on_each_member's_sign": {"agree": 5, "disagree": 0}, "on_each_pair's_order": {"agree": 10, "disagree": 0}, "mean_difference": -0.176, "mean_absolute_difference_as_percent_of_the_mean_size": 11.8, "mean_absolute_difference_in_changes_between_members_as_percent_of_their_mean_size": 7.4}}}]}